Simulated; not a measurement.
{"material": "R-3c Cr₂O₃(10-11) on C2/c LiTa₃O₈(010)", "family": "junctions of semiconductors and insulators", "design": {"substrate": "LiTa3O8", "film": "Cr2O3", "fit": 1}, "method": "One abrupt interface between two stoichiometric slabs in vacuum, at 0 K, with the film strained to the substrate. Indices are on the axes of each space group's standard setting. Each crystal was relaxed beforehand in r²SCAN+rVV10 in VASP. The learned potential PET-MAD ranked its faces and endings, and with D3 chose the arrangement, and but for magnetic metals and some other magnets set the film's thinning and inner displacements and each slab's far face, which DFT holds as they are. r²SCAN+rVV10 in our DFT code (PAW, 480 eV, dipole correction) relaxed up to 6 Å on each side of the interface, and the same atoms of each slab alone, for up to three pairs of endings. The values are those of the pair with the highest work of separation less the cost of its two cuts, which is the potential's less what the bare slabs gain in DFT. Band edges are those of the unstrained bulk crystals in HSE06, plus any spin–orbit shift from r²SCAN in VASP, lined up by the atoms' potentials in each slab's middle, and followed to the interface along any field there.", "check_against_measurements": {"summary": "The valence offsets were compared with published measurements on 103 pairs, whatever face was measured, and the conduction offsets on 40, many of them derived from measured gaps. They were 0.91 and 0.93 eV off (root mean square). Half of the valence offsets were within 0.38 eV, but 19 missed by over 1 eV, and the worst by 3.9 eV. Sorted afterwards, those with a face that is said to be made neutral by a partly filled plane, or with a warning of a field, did no better than predicting no change, and those with a gap of over 6 eV were about 1.2 eV off. The work and the dipole are unchecked. About a fifth of the library was added after this comparison: most of its magnets, ordered alloys and semimetals, every crystal of over 24 atoms, and those with Pr, Nd or a noble gas.", "properties": {"valence offset": {"bar": "missed, with a mean error in a change of 0.92 eV, against a bar of 0.35 and 1.76 for predicting no change", "least_change_taken_as_resolved": "0.95 eV"}, "conduction offset": {"bar": "missed, with a mean error in a change of 0.70 eV, against a bar of 0.35 and 1.42 for predicting no change", "least_change_taken_as_resolved": "0.95 eV"}}}, "known_limit": "Our DFT code often warns that a k-mesh, which is shifted off Γ, lacks the crystal's symmetry. For 107 bulk crystals with that warning, the HSE06 gaps were within 0.1 eV of VASP's. Its effect on the slabs is untested.", "warnings": ["HSE06 can miss a magnet's gap by over 1 eV. It makes those of iron(III)'s and chromium(III)'s oxides too wide, and those of manganese(II)'s compounds too narrow.", "Nothing tests how far the two crystals would react in time, or whether this interface could be grown. Other faces, endings or oxygen contents can give very different values."], "caution": "Some of these results are doubtful; see the notes after them.", "substrate": {"formula": "LiTa3O8", "space_group": "C2/c", "lattice_lengths_A": [9.385, 11.5, 5.027], "face": "(010)", "cells_in_the_ending": 1, "outer_planes_before_relaxing": "O₄, LiTa at 0.4 Å, Ta₂O₂ at 1.4 Å, O₂ at 1.7 Å", "on_the_relaxed_bare_face": "each element's outermost atom lies at a depth of 0.0 Å for O, 0.4 Å for Li and 0.9 Å for Ta", "hse06_gap_eV": 4.91, "r2scan_rvv10_gap_without_spin_orbit_coupling_eV": 3.9, "spin_orbit_coupling_included": true, "bare_ionisation_energy_eV": 8.93, "bare_electron_affinity_eV": 4.03}, "film": {"formula": "Cr2O3", "space_group": "R-3c", "lattice_lengths_A": [4.943, 4.943, 13.626], "face": "(10-11)", "cells_in_the_ending": 1, "outer_planes_before_relaxing": "O, Cr at 0.4 Å, O at 0.8 Å, Cr at 1.2 Å", "on_the_relaxed_bare_face": "each element's outermost atom lies at a depth of 0.0 Å for O and 0.5 Å for Cr", "space_group_note": "The group is that without the spins. The cell was relaxed in a magnetic order of lower symmetry.", "note": "The lattice lengths are the unstrained crystal's, and the bare levels the strained film's.", "hse06_gap_eV": 4.54, "r2scan_rvv10_gap_without_spin_orbit_coupling_eV": 2.59, "spin_orbit_coupling_included": false, "bare_ionisation_energy_eV": 7.19, "bare_electron_affinity_eV": 2.64}, "fit": "2 cells of Cr₂O₃(10-11) on 1 of LiTa₃O₈(010), with [1-210] along [001], in 47.2 Å² and 186 atoms; the film is strained by +1.8% and −1.6% in the plane and +0.5% along its normal", "values": {"valence_offset_eV": 0.75, "conduction_offset_eV": 0.39, "work_of_separation_J_per_m2": 2.32, "shortest_distance_across_A": 1.95, "interface_dipole_eV": -1.0, "alignment": "staggered (type II), with the lower conduction edge in LiTa₃O₈ and the higher valence edge in Cr₂O₃"}, "standard_errors": {}, "definitions": {"valence_offset_eV": "The film's valence edge less the substrate's.", "conduction_offset_eV": "The film's conduction edge less the substrate's.", "work_of_separation_J_per_m2": "The energy to part the interface into two relaxed slabs, with the film still strained.", "shortest_distance_across_A": "The shortest distance between an atom of the substrate and one of the film.", "interface_dipole_eV": "How far joining raises the film's levels against the substrate's, from where a common vacuum level puts them."}, "search": ["the learned potential PET-MAD, with D3's dispersion, relaxed 32 placings, and has a work of separation of 1.77 J/m² for this one", "LiTa₃O₈ ends, before relaxing and in one cell of its face, in O₄, LiTa at 0.4 Å, Ta₂O₂ at 1.4 Å, O₂ at 1.7 Å", "Cr₂O₃ ends, before relaxing and in one cell of its face, in O, Cr at 0.4 Å, O at 0.8 Å, Cr at 1.2 Å", "the potential has no spin, and was given Ga in place of Cr"], "other_endings": [], "bonding": "shortest distance across 1.95 Å (Cr–O, the film's atom first); contacts within 1.17 times their covalent radii and 0.7 Å of both atoms' shortest: Cr–O 6.4 per nm² at 1.95–2.08 Å, O–Ta 4.2 per nm² at 1.98–1.99 Å", "magnetism": ["bulk Cr₂O₃ is antiferromagnetic, with 2.8 µB on Cr, which came lowest from 10 collinear starts in VASP's r²SCAN before it was relaxed, by 23 meV for each magnetic atom; longer and non-collinear orders weren't tried, and the real crystal's may differ", "in our DFT code's spheres, which differ from VASP's, its magnetic atoms nearest the interface have 2.2 to 2.4 µB on Cr, against 2.1 µB on Cr at the bare face; inside the slab they have 2.2 to 2.3 µB on Cr", "Cr₂O₃'s cells are counted as magnetic ones, and its slab's moments needn't cancel", "with spins started as in the bulk, the joined cell has 0.0 µB, and its parts 0.0"], "moments_of_the_structures_atoms_bohr_magnetons": [-0.0, 0.0, 0.0, -0.0, -0.0, -0.0, -0.0, -0.0, 0.0, 0.0, 0.0, -0.0, 0.0, -0.0, 0.0, -0.0, -0.0, 0.0, -0.0, -0.0, -0.0, 0.0, -0.0, 0.0, -0.0, 0.0, 0.0, 0.0, 0.0, 0.0, 0.0, 0.0, 0.0, -0.0, -0.0, 0.0, -0.0, -0.0, 0.0, -0.0, 0.0, 0.0, 0.0, 0.0, 0.0, -0.0, 0.0, -0.0, -0.0, -0.0, 0.0, 0.0, 0.0, -0.0, 0.0, 0.0, 0.0, 0.0, -0.0, 0.0, 0.0, 0.0, 0.0, 0.0, 0.0, 0.0, 0.0, 0.0, -0.0, 0.0, 0.0, 0.0, 0.0, -0.0, 0.0, 0.0, 0.0, 0.0, 0.0, 0.0, 0.0, 0.0, -0.0, 0.0, 0.0, 0.0, 0.0, 0.0, 0.01, 0.0, 0.0, 0.01, -0.0, 0.01, 0.01, 0.01, 0.0, -2.02, -0.0, 2.02, -0.02, 0.02, -2.34, -0.01, 2.22, 0.01, 0.0, -2.29, 0.0, 2.31, 0.0, 0.01, -2.23, 0.0, 2.26, -0.01, 0.0, -2.25, -0.0, 2.25, -0.01, 0.01, -2.25, -0.0, 2.26, -0.0, 0.0, -2.34, 0.0, 2.3, -0.0, -0.0, -2.31, 0.02, 2.31, -0.02, -0.0, -2.23, -0.0, 2.21, 0.0, 0.0, -2.02, -0.0, 2.02, -0.02, 0.02, -2.34, -0.01, 2.22, 0.01, 0.0, -2.29, 0.0, 2.31, -0.0, 0.01, -2.23, 0.0, 2.26, -0.01, 0.0, -2.25, -0.0, 2.25, -0.01, 0.01, -2.25, -0.0, 2.27, -0.01, 0.01, -2.34, 0.0, 2.34, -0.01, 0.0, -2.38, -0.01, 2.3, 0.0, 0.01, -2.29, 0.01, 2.35, -0.0], "structure": {"cell_A": [[5.027, 0.0, 0.0], [-0.126, 9.384, 0.0], [0.0, 0.0, 56.0]], "symbols": "O O O O Ta Li Ta Ta O O O O O O O O Ta Ta Li Ta O O O O O O O O Ta Li Ta Ta O O O O O O O O Ta Ta Li Ta O O O O O O O O Ta Li Ta Ta O O O O O O O O Ta Ta Li Ta O O O O O O O O Ta Li Ta Ta O O O O O O O O Ta Ta Li Ta O O O O O Cr O Cr O O Cr O Cr O O Cr O Cr O O Cr O Cr O O Cr O Cr O O Cr O Cr O O Cr O Cr O O Cr O Cr O O Cr O Cr O O Cr O Cr O O Cr O Cr O O Cr O Cr O O Cr O Cr O O Cr O Cr O O Cr O Cr O O Cr O Cr O O Cr O Cr O O Cr O Cr O", "substrate_atoms": 96, "positions_from_the_learned_potential_A": [[0.41, 5.91, 7.37], [1.97, 3.48, 7.38], [2.35, 8.29, 7.46], [0.04, 1.09, 7.47], [3.64, 9.38, 8.25], [3.71, 4.69, 7.81], [1.27, 6.87, 8.55], [1.11, 2.51, 8.55], [4.74, 8.11, 9.05], [2.67, 1.28, 9.05], [2.91, 6.03, 9.04], [4.5, 3.36, 9.04], [1.99, 3.36, 10.19], [0.4, 6.02, 10.19], [0.17, 1.16, 10.3], [2.22, 8.23, 10.3], [3.63, 2.51, 10.64], [3.79, 6.87, 10.63], [1.2, 4.69, 11.43], [1.13, 9.38, 11.51], [2.81, 1.16, 11.74], [4.6, 8.22, 11.74], [4.47, 3.63, 11.87], [2.95, 5.76, 11.87], [0.49, 1.09, 13.08], [1.89, 8.29, 13.08], [2.08, 3.6, 13.29], [0.3, 5.79, 13.29], [3.71, 4.69, 13.4], [3.77, 0.0, 13.52], [1.21, 2.25, 14.35], [1.18, 7.13, 14.35], [4.57, 3.44, 14.63], [2.84, 5.94, 14.63], [2.83, 1.35, 14.77], [4.58, 8.03, 14.77], [2.07, 8.03, 15.92], [0.32, 1.35, 15.92], [0.33, 5.94, 16.06], [2.06, 3.44, 16.06], [3.69, 7.13, 16.34], [3.72, 2.25, 16.34], [1.26, 0.0, 17.17], [1.19, 4.69, 17.3], [2.82, 5.79, 17.41], [4.6, 3.6, 17.41], [4.41, 8.29, 17.62], [3.01, 1.09, 17.62], [0.43, 5.79, 18.83], [1.96, 3.6, 18.83], [2.02, 8.29, 19.04], [0.37, 1.1, 19.04], [3.77, 0.0, 19.15], [3.71, 4.69, 19.27], [1.15, 6.95, 20.1], [1.24, 2.44, 20.1], [4.51, 8.14, 20.38], [2.91, 1.25, 20.38], [2.77, 6.04, 20.52], [4.65, 3.34, 20.52], [2.13, 3.34, 21.67], [0.25, 6.04, 21.67], [0.39, 1.25, 21.81], [1.99, 8.14, 21.81], [3.75, 2.44, 22.09], [3.66, 6.95, 22.09], [1.19, 4.69, 22.92], [1.26, 0.0, 23.05], [2.88, 1.1, 23.16], [4.53, 8.29, 23.16], [4.47, 3.6, 23.37], [2.94, 5.79, 23.37], [0.47, 1.09, 24.56], [1.89, 8.3, 24.59], [2.08, 3.59, 24.77], [0.31, 5.81, 24.8], [3.71, 4.7, 24.91], [3.65, 9.37, 25.07], [1.19, 2.25, 25.83], [1.2, 7.13, 25.87], [4.56, 3.43, 26.11], [2.86, 5.96, 26.12], [2.79, 1.31, 26.27], [4.62, 8.05, 26.33], [2.13, 8.05, 27.44], [0.28, 1.32, 27.38], [0.34, 5.92, 27.55], [2.03, 3.44, 27.52], [3.74, 7.15, 27.9], [3.69, 2.23, 27.83], [1.24, 0.03, 28.44], [1.22, 4.67, 28.77], [2.82, 5.76, 28.81], [4.55, 3.56, 28.86], [4.65, 8.13, 29.21], [2.8, 1.37, 29.22], [4.08, 9.24, 48.63], [3.15, 5.14, 47.91], [4.38, 6.51, 47.81], [3.35, 8.09, 47.43], [1.51, 8.34, 47.17], [2.31, 5.96, 46.35], [0.6, 6.76, 46.27], [4.16, 8.13, 45.68], [3.1, 4.81, 45.1], [4.87, 5.53, 44.92], [1.34, 7.78, 44.45], [3.07, 8.47, 44.09], [2.06, 5.13, 43.58], [0.54, 6.59, 43.2], [3.81, 7.21, 42.8], [4.83, 4.75, 42.41], [3.07, 5.38, 42.01], [1.52, 6.85, 41.58], [3.02, 8.3, 41.15], [4.77, 8.93, 40.75], [3.82, 6.46, 40.36], [0.54, 7.09, 39.95], [2.04, 8.55, 39.52], [3.07, 5.32, 39.09], [1.31, 5.95, 38.69], [4.78, 8.18, 38.3], [3.02, 8.81, 37.9], [4.05, 5.58, 37.47], [0.53, 7.04, 37.04], [2.27, 7.67, 36.64], [1.32, 5.2, 36.25], [3.07, 5.89, 35.86], [4.56, 7.28, 35.46], [3.0, 8.65, 35.05], [3.87, 4.68, 34.58], [2.31, 6.91, 34.19], [0.54, 7.65, 33.89], [3.97, 8.97, 33.49], [3.2, 5.83, 32.91], [0.01, 6.27, 32.74], [1.02, 8.63, 31.99], [0.6, 4.51, 31.76], [0.55, 5.75, 30.33], [-0.04, 7.38, 30.94], [3.16, 7.25, 31.41], [1.63, 4.55, 48.63], [0.7, 0.45, 47.91], [1.93, 1.82, 47.81], [0.9, 3.39, 47.43], [4.09, 3.65, 47.17], [4.88, 1.26, 46.35], [3.17, 2.06, 46.27], [1.71, 3.44, 45.68], [0.65, 0.12, 45.1], [2.42, 0.84, 44.92], [3.91, 3.09, 44.45], [0.62, 3.78, 44.09], [4.64, 0.44, 43.58], [3.11, 1.89, 43.2], [1.36, 2.52, 42.8], [2.38, 0.06, 42.41], [0.62, 0.69, 42.01], [4.1, 2.15, 41.58], [0.57, 3.61, 41.15], [2.32, 4.24, 40.75], [1.37, 1.77, 40.36], [3.11, 2.4, 39.95], [4.61, 3.86, 39.52], [0.62, 0.63, 39.09], [3.89, 1.26, 38.69], [2.33, 3.49, 38.3], [0.57, 4.12, 37.9], [1.6, 0.89, 37.47], [3.1, 2.34, 37.04], [4.85, 2.98, 36.64], [3.9, 0.5, 36.25], [0.61, 1.23, 35.84], [2.1, 2.61, 35.38], [0.6, 3.98, 34.95], [1.26, 9.36, 34.6], [4.82, 2.23, 34.12], [3.08, 2.97, 33.73], [1.69, 4.35, 33.29], [0.42, 0.96, 32.81], [2.15, 1.69, 32.49], [3.91, 3.82, 31.99], [2.87, 9.05, 31.95], [4.27, 0.99, 31.31], [3.06, 2.41, 30.87], [1.67, 3.59, 30.44]], "relaxed_positions_A": [[0.41, 5.91, 7.37], [1.97, 3.48, 7.38], [2.35, 8.29, 7.46], [0.04, 1.09, 7.47], [3.64, 9.38, 8.25], [3.71, 4.69, 7.81], [1.27, 6.87, 8.55], [1.11, 2.51, 8.55], [4.74, 8.11, 9.05], [2.67, 1.28, 9.05], [2.91, 6.03, 9.04], [4.5, 3.36, 9.04], [1.99, 3.36, 10.19], [0.4, 6.02, 10.19], [0.17, 1.16, 10.3], [2.22, 8.23, 10.3], [3.63, 2.51, 10.64], [3.79, 6.87, 10.63], [1.2, 4.69, 11.43], [1.13, 9.38, 11.51], [2.81, 1.16, 11.74], [4.6, 8.22, 11.74], [4.47, 3.63, 11.87], [2.95, 5.76, 11.87], [0.49, 1.09, 13.08], [1.89, 8.29, 13.08], [2.08, 3.6, 13.29], [0.3, 5.79, 13.29], [3.71, 4.69, 13.4], [3.77, 0.0, 13.52], [1.21, 2.25, 14.35], [1.18, 7.13, 14.35], [4.57, 3.44, 14.63], [2.84, 5.94, 14.63], [2.83, 1.35, 14.77], [4.58, 8.03, 14.77], [2.07, 8.03, 15.92], [0.32, 1.35, 15.92], [0.33, 5.94, 16.06], [2.06, 3.44, 16.06], [3.69, 7.13, 16.34], [3.72, 2.25, 16.34], [1.26, 0.0, 17.17], [1.19, 4.69, 17.3], [2.82, 5.79, 17.41], [4.6, 3.6, 17.41], [4.41, 8.29, 17.62], [3.01, 1.09, 17.62], [0.43, 5.79, 18.83], [1.96, 3.6, 18.83], [2.02, 8.29, 19.04], [0.37, 1.1, 19.04], [3.77, 0.0, 19.15], [3.71, 4.69, 19.27], [1.15, 6.95, 20.1], [1.24, 2.44, 20.1], [4.51, 8.14, 20.38], [2.91, 1.25, 20.38], [2.77, 6.04, 20.52], [4.65, 3.34, 20.52], [2.13, 3.34, 21.67], [0.25, 6.04, 21.67], [0.39, 1.25, 21.81], [1.99, 8.14, 21.81], [3.75, 2.44, 22.09], [3.66, 6.95, 22.09], [1.19, 4.69, 22.92], [1.26, 0.0, 23.05], [2.88, 1.1, 23.16], [4.53, 8.29, 23.16], [4.47, 3.6, 23.37], [2.94, 5.79, 23.37], [0.49, 1.1, 24.58], [1.91, 8.29, 24.57], [2.1, 3.58, 24.8], [0.32, 5.79, 24.77], [3.73, 4.7, 24.9], [3.64, 9.38, 25.01], [1.19, 2.27, 25.85], [1.21, 7.13, 25.84], [4.55, 3.44, 26.16], [2.86, 5.95, 26.1], [2.77, 1.3, 26.33], [4.62, 8.05, 26.26], [2.14, 8.06, 27.4], [0.26, 1.32, 27.42], [0.32, 5.92, 27.47], [2.01, 3.41, 27.56], [3.78, 7.19, 27.85], [3.67, 2.17, 27.87], [1.28, 0.07, 28.44], [1.23, 4.73, 28.75], [2.78, 5.83, 28.78], [4.51, 3.5, 29.02], [4.71, 8.25, 29.08], [2.92, 1.33, 29.37], [4.39, 9.58, 48.44], [3.46, 5.48, 47.72], [4.69, 6.85, 47.62], [3.66, 8.42, 47.24], [1.81, 8.68, 46.98], [2.61, 6.29, 46.16], [0.9, 7.1, 46.08], [4.47, 8.47, 45.5], [3.41, 5.15, 44.91], [5.17, 5.87, 44.73], [1.64, 8.12, 44.27], [3.38, 8.81, 43.9], [2.37, 5.47, 43.39], [0.84, 6.92, 43.01], [4.11, 7.55, 42.61], [5.13, 5.09, 42.23], [3.37, 5.72, 41.83], [1.83, 7.18, 41.39], [3.33, 8.64, 40.96], [5.07, 9.27, 40.56], [4.12, 6.8, 40.17], [0.84, 7.43, 39.77], [2.34, 8.89, 39.34], [3.37, 5.66, 38.91], [1.61, 6.29, 38.51], [5.08, 8.52, 38.12], [3.33, 9.15, 37.72], [4.36, 5.92, 37.28], [0.83, 7.37, 36.86], [2.58, 8.01, 36.45], [1.63, 5.53, 36.06], [3.36, 6.35, 35.65], [4.88, 7.68, 35.24], [3.33, 8.92, 34.86], [4.16, 5.03, 34.43], [2.61, 7.26, 34.0], [0.86, 8.12, 33.62], [4.28, 9.34, 33.23], [3.51, 6.05, 32.79], [0.3, 6.6, 32.56], [1.36, 8.94, 31.86], [0.89, 4.92, 31.67], [0.33, 5.87, 30.11], [0.18, 7.6, 30.84], [3.42, 7.57, 31.34], [1.94, 4.89, 48.44], [1.01, 0.78, 47.72], [2.24, 2.16, 47.62], [1.2, 3.73, 47.24], [4.39, 3.99, 46.98], [5.19, 1.6, 46.16], [3.48, 2.4, 46.08], [2.01, 3.78, 45.5], [0.96, 0.46, 44.91], [2.72, 1.17, 44.73], [4.22, 3.43, 44.27], [0.93, 4.12, 43.9], [4.94, 0.78, 43.39], [3.42, 2.23, 43.01], [1.66, 2.86, 42.61], [2.68, 0.4, 42.23], [0.92, 1.03, 41.83], [4.4, 2.49, 41.39], [0.88, 3.95, 40.96], [2.62, 4.58, 40.56], [1.67, 2.11, 40.17], [3.42, 2.74, 39.77], [4.92, 4.19, 39.34], [0.92, 0.97, 38.91], [4.19, 1.59, 38.51], [2.63, 3.82, 38.12], [0.88, 4.45, 37.72], [1.91, 1.23, 37.28], [3.41, 2.68, 36.86], [5.15, 3.31, 36.45], [4.2, 0.84, 36.06], [0.91, 1.66, 35.63], [2.43, 2.97, 35.22], [0.91, 4.22, 34.82], [1.6, 9.76, 34.42], [5.17, 2.56, 33.96], [3.42, 3.38, 33.55], [1.96, 4.66, 33.21], [0.85, 1.22, 32.71], [2.63, 1.99, 32.29], [4.17, 4.24, 31.92], [3.23, 9.56, 31.63], [4.81, 1.44, 31.15], [3.51, 2.8, 30.7], [1.86, 3.86, 30.41]], "largest_force_eV_per_A": 0.067}, "notes_on_the_results": {"warnings": ["Alone, the slab of Cr₂O₃ has states deep in its gap, as a face that isn't fully reconstructed does. Its bare levels, the dipole and the work may therefore be far from a real surface's, and so may the line-up where the crystals hardly bond.", "The joined cell has rearranged, moving an atom of O in Cr₂O₃ by 2.3 Å, and another search could end elsewhere.", "In the joined cell, through much of the slab of Cr₂O₃, some distances between neighbours have changed by about 0.4 Å beyond any strain, so it may no longer have the structure that is named."]}, "run_times": ["structure search with the learned potential PET-MAD and D3 (186 atoms): 651 s on 16 vCPUs (AMD EPYC).", "r²SCAN+rVV10 potentials and edges of a bulk crystal in our DFT code, 2 runs (10 to 24 atoms): 10 to 21 s each on 16 vCPUs (AMD EPYC).", "HSE06 band edges of a bulk crystal in our DFT code (24 atoms): 12 s on 60 vCPUs (AMD EPYC).", "HSE06 band edges of a bulk crystal in our DFT code (10 atoms): 43 s on 16 vCPUs (Intel Xeon).", "r²SCAN+rVV10 relaxation of a slab in our DFT code, 4 runs (90 to 186 atoms): 141 to 3,848 s each on 16 vCPUs (AMD EPYC, Intel Xeon).", "r²SCAN+rVV10 single point of a slab in our DFT code, 3 runs (90 to 186 atoms): 94 to 437 s each on 16 vCPUs (AMD EPYC, Intel Xeon)."]}